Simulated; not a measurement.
{"material": "F-43m CdS(110) on C2/c Al₂Ge₂O₇(110)", "family": "junctions of semiconductors and insulators", "design": {"substrate": "Al2Ge2O7", "film": "CdS F-43m", "fit": 1}, "method": "One abrupt interface between two stoichiometric slabs in vacuum, at 0 K, with the film strained to the substrate. Indices are on the axes of each space group's standard setting. Each crystal was relaxed beforehand in r²SCAN+rVV10 in VASP. The learned potential PET-MAD ranked its faces and endings, and with D3 chose the arrangement, and but for magnetic metals and some other magnets set the film's thinning and inner displacements and each slab's far face, which DFT holds as they are. r²SCAN+rVV10 in our DFT code (PAW, 480 eV, dipole correction) relaxed up to 6 Å on each side of the interface, and the same atoms of each slab alone, for up to three pairs of endings. The values are those of the pair with the highest work of separation less the cost of its two cuts, which is the potential's less what the bare slabs gain in DFT. Band edges are those of the unstrained bulk crystals in HSE06, plus any spin–orbit shift from r²SCAN in VASP, lined up by the atoms' potentials in each slab's middle, and followed to the interface along any field there.", "check_against_measurements": {"summary": "The valence offsets were compared with published measurements on 103 pairs, whatever face was measured, and the conduction offsets on 40, many of them derived from measured gaps. They were 0.91 and 0.93 eV off (root mean square). Half of the valence offsets were within 0.38 eV, but 19 missed by over 1 eV, and the worst by 3.9 eV. Sorted afterwards, those with a face that is said to be made neutral by a partly filled plane, or with a warning of a field, did no better than predicting no change, and those with a gap of over 6 eV were about 1.2 eV off. The work and the dipole are unchecked. About a fifth of the library was added after this comparison: most of its magnets, ordered alloys and semimetals, every crystal of over 24 atoms, and those with Pr, Nd or a noble gas.", "properties": {"valence offset": {"bar": "missed, with a mean error in a change of 0.92 eV, against a bar of 0.35 and 1.76 for predicting no change", "least_change_taken_as_resolved": "0.95 eV"}, "conduction offset": {"bar": "missed, with a mean error in a change of 0.70 eV, against a bar of 0.35 and 1.42 for predicting no change", "least_change_taken_as_resolved": "0.95 eV"}}}, "known_limit": "Our DFT code often warns that a k-mesh, which is shifted off Γ, lacks the crystal's symmetry. For 107 bulk crystals with that warning, the HSE06 gaps were within 0.1 eV of VASP's. Its effect on the slabs is untested.", "warnings": ["Nothing tests how far the two crystals would react in time, or whether this interface could be grown. Other faces, endings or oxygen contents can give very different values."], "caution": "Some of these results are doubtful; see the notes after them.", "substrate": {"formula": "Al2Ge2O7", "space_group": "C2/c", "lattice_lengths_A": [7.105, 7.725, 9.703], "face": "(110)", "cells_in_the_ending": 1, "outer_planes_before_relaxing": "GeO, O₂ at 0.9 Å, AlO at 1.4 Å, O at 1.7 Å (the cut goes through a plane of Ge₂O₂, and leaves it partly filled, with GeO)", "on_the_relaxed_bare_face": "each element's outermost atom lies at a depth of 0.0 Å for O, 0.8 Å for Ge and 1.4 Å for Al", "hse06_gap_eV": 5.66, "r2scan_rvv10_gap_without_spin_orbit_coupling_eV": 4.42, "spin_orbit_coupling_included": true, "bare_ionisation_energy_eV": 8.82, "bare_electron_affinity_eV": 3.16}, "film": {"formula": "CdS", "space_group": "F-43m", "lattice_lengths_A": [5.862, 5.862, 5.862], "face": "(110)", "cells_in_the_ending": 1, "outer_planes_before_relaxing": "CdS, CdS at 2.1 Å", "on_the_relaxed_bare_face": "each element's outermost atom lies at a depth of 0.0 Å for S and 0.7 Å for Cd", "note": "The lattice lengths are the unstrained crystal's, and the bare levels the strained film's.", "hse06_gap_eV": 2.11, "r2scan_rvv10_gap_without_spin_orbit_coupling_eV": 1.5, "spin_orbit_coupling_included": true, "bare_ionisation_energy_eV": 6.71, "bare_electron_affinity_eV": 4.6}, "fit": "4 cells of CdS(110) on 2 of Al₂Ge₂O₇(110), with [1-11] along [1-12], in 99.0 Å² and 264 atoms; the film is strained by +4.7% and −2.8% in the plane and −1.3% along its normal", "values": {"valence_offset_eV": 1.7, "conduction_offset_eV": -1.85, "work_of_separation_J_per_m2": 0.7, "shortest_distance_across_A": 2.19, "interface_dipole_eV": -0.42, "alignment": "straddling (type I), with the lower conduction edge in CdS and the higher valence edge in CdS"}, "standard_errors": {}, "definitions": {"valence_offset_eV": "The film's valence edge less the substrate's.", "conduction_offset_eV": "The film's conduction edge less the substrate's.", "work_of_separation_J_per_m2": "The energy to part the interface into two relaxed slabs, with the film still strained.", "shortest_distance_across_A": "The shortest distance between an atom of the substrate and one of the film.", "interface_dipole_eV": "How far joining raises the film's levels against the substrate's, from where a common vacuum level puts them."}, "search": ["the learned potential PET-MAD, with D3's dispersion, relaxed 32 placings, and has a work of separation of 0.67 J/m² for this one", "Al₂Ge₂O₇ ends, before relaxing and in one cell of its face, in GeO, O₂ at 0.9 Å, AlO at 1.4 Å, O at 1.7 Å (the cut goes through a plane of Ge₂O₂, and leaves it partly filled, with GeO)", "CdS ends, before relaxing and in one cell of its face, in CdS, CdS at 2.1 Å"], "other_endings": [], "bonding": "shortest distance across 2.19 Å (S–Ge, the film's atom first); contacts within 1.17 times their covalent radii and 0.7 Å of both atoms' shortest: S–Ge 2.0 per nm² at 2.19–2.27 Å, Cd–O 2.0 per nm² at 2.19–2.29 Å", "structure": {"cell_A": [[-2.957, 9.429, 0.0], [-10.496, 0.0, 0.0], [0.0, 0.0, 56.0]], "symbols": "O Ge O O Al O O Al O O Ge Ge O O Al O O Al O O O Ge Ge O O O Al O O Al O O Ge Ge O O Al O O Al O O O Ge Ge O O O Al O O Al O O Ge Ge O O Al O O Al O O O Ge Ge O O O Al O O Al O O Ge Ge O O Al O O Al O O Ge O O Ge O O Al O O Al O O Ge Ge O O Al O O Al O O O Ge Ge O O O Al O O Al O O Ge Ge O O Al O O Al O O O Ge Ge O O O Al O O Al O O Ge Ge O O Al O O Al O O O Ge Ge O O O Al O O Al O O Ge Ge O O Al O O Al O O Ge O Cd S Cd S Cd S Cd S Cd S Cd S Cd S Cd S Cd S Cd S Cd S Cd S Cd S Cd S Cd S Cd S Cd S Cd S Cd S Cd S Cd S Cd S Cd S Cd S Cd S Cd S Cd S Cd S Cd S Cd S Cd S Cd S Cd S Cd S Cd S Cd S Cd S Cd S Cd S Cd S Cd S Cd S Cd S Cd S", "substrate_atoms": 176, "positions_from_the_learned_potential_A": [[-1.45, 3.61, 7.01], [-1.88, 2.16, 7.81], [-1.19, 0.62, 7.7], [-3.6, 2.12, 8.08], [-11.38, 4.58, 8.36], [-9.77, 5.12, 8.33], [-10.37, 7.61, 9.07], [-9.2, 8.98, 9.11], [-2.69, 7.62, 9.01], [-11.3, 2.89, 9.39], [-4.4, 2.07, 9.65], [-3.73, 6.21, 9.42], [-2.1, 5.05, 9.56], [-4.77, 0.38, 9.92], [-11.76, 8.33, 9.97], [-2.2, 0.25, 10.38], [-3.54, 2.98, 10.79], [-1.93, 3.67, 10.84], [-9.35, 6.0, 11.13], [-11.9, 7.48, 11.47], [-1.14, 2.29, 11.96], [-10.85, 6.25, 12.01], [-1.82, 0.65, 12.06], [-11.63, 4.65, 12.13], [-8.98, 8.92, 12.75], [-3.35, 0.87, 12.88], [-10.93, 3.3, 13.31], [-4.11, 4.01, 13.44], [-10.44, 6.76, 13.65], [-8.91, 7.8, 14.08], [-2.58, 6.35, 14.24], [-10.66, 1.82, 14.47], [-3.94, 0.84, 14.52], [-3.06, 4.69, 14.61], [-1.59, 3.71, 14.66], [-12.63, 8.6, 14.89], [-11.54, 7.15, 15.05], [-10.01, 8.2, 15.48], [-2.89, 1.51, 15.69], [-1.32, 2.23, 15.82], [-3.65, 4.66, 16.25], [-11.47, 6.04, 16.38], [-0.62, 0.88, 16.99], [-10.44, 4.86, 17.05], [-9.58, 8.71, 17.12], [-11.19, 3.26, 17.18], [-3.3, 7.54, 17.8], [-11.11, 8.91, 17.92], [-10.49, 1.92, 18.35], [-3.67, 2.63, 18.48], [-10.0, 5.37, 18.69], [-3.23, 6.42, 19.12], [-2.14, 4.97, 19.28], [-4.98, 0.44, 19.51], [-11.71, 8.89, 19.56], [-2.62, 3.31, 19.65], [-1.15, 2.33, 19.7], [-12.19, 7.22, 19.93], [-11.1, 5.77, 20.09], [-9.57, 6.82, 20.53], [-2.46, 0.13, 20.73], [-0.88, 0.84, 20.86], [-3.22, 3.28, 21.29], [-11.03, 4.66, 21.42], [-8.37, 8.9, 22.01], [-9.99, 3.5, 22.11], [-9.16, 7.32, 22.17], [-10.76, 1.89, 22.21], [-2.86, 6.15, 22.88], [-10.66, 7.68, 23.02], [-4.73, 0.52, 23.31], [-3.18, 1.22, 23.57], [-9.6, 3.93, 23.78], [-2.89, 5.12, 24.32], [-1.78, 3.63, 24.45], [-12.67, 8.58, 24.71], [-11.27, 7.49, 24.64], [-2.22, 1.97, 24.74], [-0.67, 1.09, 24.74], [-11.75, 5.85, 24.97], [-10.68, 4.39, 25.18], [-4.0, 5.5, 25.59], [-10.14, 7.99, 25.87], [-8.76, 8.97, 25.64], [-2.87, 1.79, 26.41], [-10.73, 3.19, 26.51], [-4.52, 1.8, 27.11], [-5.24, 0.22, 27.1], [-6.69, 3.61, 7.01], [-7.13, 2.16, 7.81], [-6.44, 0.62, 7.7], [-8.85, 2.12, 8.08], [-6.13, 4.58, 8.36], [-4.52, 5.12, 8.33], [-5.12, 7.61, 9.07], [-3.95, 8.98, 9.11], [-7.94, 7.62, 9.01], [-6.05, 2.89, 9.39], [-9.65, 2.07, 9.65], [-8.97, 6.21, 9.42], [-7.35, 5.05, 9.56], [-10.02, 0.38, 9.92], [-6.51, 8.33, 9.97], [-7.45, 0.25, 10.38], [-8.79, 2.98, 10.79], [-7.18, 3.67, 10.84], [-4.1, 6.0, 11.13], [-6.65, 7.48, 11.47], [-6.39, 2.29, 11.96], [-5.6, 6.25, 12.01], [-7.07, 0.65, 12.06], [-6.38, 4.65, 12.13], [-3.74, 8.92, 12.75], [-8.59, 0.87, 12.88], [-5.68, 3.3, 13.31], [-9.35, 4.01, 13.44], [-5.19, 6.76, 13.65], [-3.67, 7.8, 14.08], [-7.82, 6.35, 14.24], [-5.41, 1.82, 14.47], [-9.19, 0.84, 14.52], [-8.31, 4.69, 14.61], [-6.83, 3.71, 14.66], [-7.38, 8.6, 14.89], [-6.29, 7.15, 15.05], [-4.76, 8.2, 15.48], [-8.14, 1.51, 15.69], [-6.56, 2.23, 15.82], [-8.9, 4.66, 16.25], [-6.22, 6.04, 16.38], [-5.87, 0.88, 16.99], [-5.19, 4.86, 17.05], [-4.33, 8.71, 17.12], [-5.94, 3.26, 17.18], [-8.55, 7.54, 17.8], [-5.86, 8.91, 17.92], [-5.24, 1.92, 18.35], [-8.92, 2.63, 18.48], [-4.76, 5.37, 18.69], [-8.48, 6.42, 19.12], [-7.39, 4.97, 19.28], [-10.22, 0.44, 19.51], [-6.46, 8.89, 19.56], [-7.87, 3.31, 19.65], [-6.4, 2.33, 19.7], [-6.94, 7.22, 19.93], [-5.85, 5.77, 20.09], [-4.32, 6.82, 20.53], [-7.7, 0.13, 20.73], [-6.13, 0.84, 20.86], [-8.46, 3.28, 21.29], [-5.78, 4.66, 21.42], [-3.18, 8.92, 22.09], [-4.74, 3.49, 22.1], [-3.91, 7.3, 22.18], [-5.45, 1.87, 22.19], [-8.23, 6.14, 22.97], [-5.45, 7.45, 23.0], [-10.06, 0.58, 23.36], [-8.46, 1.26, 23.35], [-4.34, 3.91, 23.76], [-8.12, 5.1, 24.37], [-6.95, 3.66, 24.38], [-7.46, 8.46, 24.55], [-5.95, 7.48, 24.66], [-7.44, 1.99, 24.49], [-5.99, 0.97, 24.57], [-6.58, 5.89, 25.15], [-5.36, 4.47, 25.18], [-9.19, 5.28, 25.77], [-4.91, 8.35, 25.71], [-3.41, 9.14, 25.88], [-8.05, 1.71, 26.11], [-5.39, 3.25, 26.59], [-9.43, 2.21, 27.03], [-10.24, 0.61, 27.31], [-2.78, 1.12, 48.34], [-5.13, 1.33, 48.99], [-6.03, 0.22, 46.94], [-8.19, 7.25, 46.77], [-2.49, 1.4, 44.73], [-5.04, 1.35, 44.82], [-6.0, 0.24, 42.75], [-8.16, 7.27, 42.75], [-2.44, 1.42, 40.7], [-5.0, 1.37, 40.7], [-6.0, 0.24, 38.66], [-8.16, 7.27, 38.66], [-2.44, 1.42, 36.61], [-5.0, 1.37, 36.61], [-6.0, 0.24, 34.57], [-8.16, 7.27, 34.57], [-2.46, 1.44, 32.53], [-5.0, 1.26, 32.49], [-5.84, 0.1, 30.25], [-8.3, 7.07, 30.12], [-1.82, 1.16, 28.69], [-4.34, 1.96, 29.28], [-6.14, 3.48, 48.34], [-8.49, 3.69, 48.99], [-9.4, 2.57, 46.94], [-8.59, 0.18, 46.77], [-5.85, 3.76, 44.73], [-8.4, 3.71, 44.82], [-9.37, 2.6, 42.75], [-8.56, 0.19, 42.75], [-5.8, 3.78, 40.7], [-8.36, 3.73, 40.7], [-9.37, 2.6, 38.66], [-8.56, 0.19, 38.66], [-5.8, 3.78, 36.61], [-8.36, 3.73, 36.61], [-9.37, 2.6, 34.57], [-8.56, 0.19, 34.57], [-5.7, 3.69, 32.53], [-8.24, 3.86, 32.68], [-9.27, 2.49, 30.9], [-8.4, 0.16, 30.59], [-5.97, 4.0, 28.66], [-8.49, 3.49, 28.66], [-9.5, 5.84, 48.34], [-11.86, 6.04, 48.99], [-2.26, 4.93, 46.94], [-1.46, 2.54, 46.77], [-9.21, 6.11, 44.73], [-11.76, 6.06, 44.82], [-2.23, 4.96, 42.75], [-1.43, 2.55, 42.75], [-9.16, 6.14, 40.7], [-11.72, 6.09, 40.7], [-2.23, 4.96, 38.66], [-1.43, 2.55, 38.66], [-9.16, 6.14, 36.61], [-11.72, 6.09, 36.61], [-2.23, 4.96, 34.57], [-1.43, 2.55, 34.57], [-9.17, 6.25, 32.39], [-11.72, 6.04, 32.49], [-2.2, 4.98, 30.33], [-1.25, 2.63, 30.62], [-9.5, 5.9, 27.83], [-11.93, 6.04, 28.25], [-12.87, 8.19, 48.34], [-4.72, 8.4, 48.99], [-5.63, 7.29, 46.94], [-4.82, 4.9, 46.77], [-12.58, 8.47, 44.73], [-4.63, 8.42, 44.82], [-5.6, 7.31, 42.75], [-4.79, 4.91, 42.75], [-12.53, 8.49, 40.7], [-4.59, 8.44, 40.7], [-5.6, 7.31, 38.66], [-4.79, 4.91, 38.66], [-12.53, 8.49, 36.61], [-4.59, 8.44, 36.61], [-5.6, 7.31, 34.57], [-4.79, 4.91, 34.57], [-12.52, 8.42, 32.57], [-4.59, 8.48, 32.58], [-5.82, 7.38, 30.63], [-4.81, 5.05, 30.58], [-12.69, 8.26, 28.95], [-4.67, 8.17, 28.62]], "relaxed_positions_A": [[-1.45, 3.61, 7.01], [-1.88, 2.16, 7.81], [-1.19, 0.62, 7.7], [-3.6, 2.12, 8.08], [-11.38, 4.58, 8.36], [-9.77, 5.12, 8.33], [-10.37, 7.61, 9.07], [-9.2, 8.98, 9.11], [-2.69, 7.62, 9.01], [-11.3, 2.89, 9.39], [-4.4, 2.07, 9.65], [-3.73, 6.21, 9.42], [-2.1, 5.05, 9.56], [-4.77, 0.38, 9.92], [-11.76, 8.33, 9.97], [-2.2, 0.25, 10.38], [-3.54, 2.98, 10.79], [-1.93, 3.67, 10.84], [-9.35, 6.0, 11.13], [-11.9, 7.48, 11.47], [-1.14, 2.29, 11.96], [-10.85, 6.25, 12.01], [-1.82, 0.65, 12.06], [-11.63, 4.65, 12.13], [-8.98, 8.92, 12.75], [-3.35, 0.87, 12.88], [-10.93, 3.3, 13.31], [-4.11, 4.01, 13.44], [-10.44, 6.76, 13.65], [-8.91, 7.8, 14.08], [-2.58, 6.35, 14.24], [-10.66, 1.82, 14.47], [-3.94, 0.84, 14.52], [-3.06, 4.69, 14.61], [-1.59, 3.71, 14.66], [-12.63, 8.6, 14.89], [-11.54, 7.15, 15.05], [-10.01, 8.2, 15.48], [-2.89, 1.51, 15.69], [-1.32, 2.23, 15.82], [-3.65, 4.66, 16.25], [-11.47, 6.04, 16.38], [-0.62, 0.88, 16.99], [-10.44, 4.86, 17.05], [-9.58, 8.71, 17.12], [-11.19, 3.26, 17.18], [-3.3, 7.54, 17.8], [-11.11, 8.91, 17.92], [-10.49, 1.92, 18.35], [-3.67, 2.63, 18.48], [-10.0, 5.37, 18.69], [-3.23, 6.42, 19.12], [-2.14, 4.97, 19.28], [-4.98, 0.44, 19.51], [-11.71, 8.89, 19.56], [-2.62, 3.31, 19.65], [-1.15, 2.33, 19.7], [-12.19, 7.22, 19.93], [-11.1, 5.77, 20.09], [-9.57, 6.82, 20.53], [-2.46, 0.13, 20.73], [-0.88, 0.84, 20.86], [-3.22, 3.28, 21.29], [-11.03, 4.66, 21.42], [-8.36, 8.9, 22.0], [-9.99, 3.5, 22.11], [-9.16, 7.32, 22.17], [-10.75, 1.89, 22.2], [-2.86, 6.15, 22.87], [-10.66, 7.68, 23.01], [-4.73, 0.52, 23.3], [-3.17, 1.22, 23.54], [-9.6, 3.94, 23.78], [-2.89, 5.12, 24.31], [-1.77, 3.64, 24.43], [-12.67, 8.58, 24.69], [-11.27, 7.49, 24.63], [-2.22, 1.98, 24.72], [-0.67, 1.1, 24.72], [-11.75, 5.86, 24.97], [-10.68, 4.4, 25.19], [-4.01, 5.52, 25.56], [-10.16, 8.02, 25.86], [-8.76, 8.98, 25.64], [-2.87, 1.8, 26.39], [-10.72, 3.19, 26.5], [-4.51, 1.81, 27.1], [-5.23, 0.24, 27.09], [-6.69, 3.61, 7.01], [-7.13, 2.16, 7.81], [-6.44, 0.62, 7.7], [-8.85, 2.12, 8.08], [-6.13, 4.58, 8.36], [-4.52, 5.12, 8.33], [-5.12, 7.61, 9.07], [-3.95, 8.98, 9.11], [-7.94, 7.62, 9.01], [-6.05, 2.89, 9.39], [-9.65, 2.07, 9.65], [-8.97, 6.21, 9.42], [-7.35, 5.05, 9.56], [-10.02, 0.38, 9.92], [-6.51, 8.33, 9.97], [-7.45, 0.25, 10.38], [-8.79, 2.98, 10.79], [-7.18, 3.67, 10.84], [-4.1, 6.0, 11.13], [-6.65, 7.48, 11.47], [-6.39, 2.29, 11.96], [-5.6, 6.25, 12.01], [-7.07, 0.65, 12.06], [-6.38, 4.65, 12.13], [-3.74, 8.92, 12.75], [-8.59, 0.87, 12.88], [-5.68, 3.3, 13.31], [-9.35, 4.01, 13.44], [-5.19, 6.76, 13.65], [-3.67, 7.8, 14.08], [-7.82, 6.35, 14.24], [-5.41, 1.82, 14.47], [-9.19, 0.84, 14.52], [-8.31, 4.69, 14.61], [-6.83, 3.71, 14.66], [-7.38, 8.6, 14.89], [-6.29, 7.15, 15.05], [-4.76, 8.2, 15.48], [-8.14, 1.51, 15.69], [-6.56, 2.23, 15.82], [-8.9, 4.66, 16.25], [-6.22, 6.04, 16.38], [-5.87, 0.88, 16.99], [-5.19, 4.86, 17.05], [-4.33, 8.71, 17.12], [-5.94, 3.26, 17.18], [-8.55, 7.54, 17.8], [-5.86, 8.91, 17.92], [-5.24, 1.92, 18.35], [-8.92, 2.63, 18.48], [-4.76, 5.37, 18.69], [-8.48, 6.42, 19.12], [-7.39, 4.97, 19.28], [-10.22, 0.44, 19.51], [-6.46, 8.89, 19.56], [-7.87, 3.31, 19.65], [-6.4, 2.33, 19.7], [-6.94, 7.22, 19.93], [-5.85, 5.77, 20.09], [-4.32, 6.82, 20.53], [-7.7, 0.13, 20.73], [-6.13, 0.84, 20.86], [-8.46, 3.28, 21.29], [-5.78, 4.66, 21.42], [-3.17, 8.92, 22.08], [-4.74, 3.49, 22.1], [-3.9, 7.3, 22.18], [-5.45, 1.87, 22.18], [-8.22, 6.14, 22.95], [-5.44, 7.45, 22.99], [-10.05, 0.58, 23.36], [-8.45, 1.26, 23.35], [-4.34, 3.9, 23.76], [-8.12, 5.1, 24.37], [-6.95, 3.67, 24.36], [-7.46, 8.46, 24.54], [-5.95, 7.48, 24.66], [-7.43, 1.99, 24.48], [-5.98, 0.98, 24.57], [-6.58, 5.9, 25.14], [-5.36, 4.48, 25.18], [-9.19, 5.29, 25.77], [-4.92, 8.36, 25.7], [-3.41, 9.15, 25.86], [-8.04, 1.71, 26.1], [-5.39, 3.26, 26.58], [-9.42, 2.2, 27.03], [-10.24, 0.61, 27.3], [-2.77, 1.12, 48.36], [-5.12, 1.32, 49.01], [-6.02, 0.21, 46.95], [-8.18, 7.25, 46.79], [-2.48, 1.39, 44.74], [-5.03, 1.35, 44.84], [-6.0, 0.24, 42.76], [-8.15, 7.26, 42.76], [-2.43, 1.42, 40.72], [-4.99, 1.37, 40.72], [-6.0, 0.24, 38.67], [-8.15, 7.26, 38.67], [-2.43, 1.42, 36.63], [-4.99, 1.37, 36.63], [-6.0, 0.24, 34.58], [-8.15, 7.26, 34.58], [-2.46, 1.44, 32.55], [-5.0, 1.26, 32.5], [-5.84, 0.1, 30.26], [-8.3, 7.07, 30.12], [-1.8, 1.16, 28.7], [-4.33, 1.98, 29.27], [-6.13, 3.48, 48.36], [-8.49, 3.68, 49.01], [-9.39, 2.57, 46.95], [-8.58, 0.18, 46.79], [-5.84, 3.75, 44.74], [-8.39, 3.7, 44.84], [-9.36, 2.6, 42.76], [-8.56, 0.19, 42.76], [-5.79, 3.77, 40.72], [-8.35, 3.72, 40.72], [-9.36, 2.6, 38.67], [-8.56, 0.19, 38.67], [-5.79, 3.77, 36.63], [-8.35, 3.72, 36.63], [-9.36, 2.6, 34.58], [-8.56, 0.19, 34.58], [-5.69, 3.68, 32.55], [-8.24, 3.85, 32.68], [-9.26, 2.49, 30.9], [-8.4, 0.15, 30.57], [-5.96, 4.01, 28.67], [-8.48, 3.48, 28.65], [-9.5, 5.83, 48.36], [-11.85, 6.04, 49.01], [-2.26, 4.93, 46.95], [-1.45, 2.53, 46.79], [-9.21, 6.11, 44.74], [-11.76, 6.06, 44.84], [-2.23, 4.95, 42.76], [-1.42, 2.55, 42.76], [-9.16, 6.13, 40.72], [-11.72, 6.08, 40.72], [-2.23, 4.95, 38.67], [-1.42, 2.55, 38.67], [-9.16, 6.13, 36.63], [-11.72, 6.08, 36.63], [-2.23, 4.95, 34.58], [-1.42, 2.55, 34.58], [-9.17, 6.23, 32.41], [-11.72, 6.03, 32.5], [-2.2, 4.99, 30.34], [-1.24, 2.63, 30.63], [-9.5, 5.89, 27.86], [-11.94, 6.02, 28.22], [-12.86, 8.19, 48.36], [-4.72, 8.4, 49.01], [-5.62, 7.28, 46.95], [-4.82, 4.89, 46.79], [-12.57, 8.47, 44.74], [-4.62, 8.42, 44.84], [-5.59, 7.31, 42.76], [-4.79, 4.9, 42.76], [-12.52, 8.49, 40.72], [-4.58, 8.44, 40.72], [-5.59, 7.31, 38.67], [-4.79, 4.9, 38.67], [-12.52, 8.49, 36.63], [-4.58, 8.44, 36.63], [-5.59, 7.31, 34.58], [-4.79, 4.9, 34.58], [-12.51, 8.42, 32.58], [-4.58, 8.48, 32.59], [-5.82, 7.39, 30.67], [-4.82, 5.05, 30.61], [-12.71, 8.24, 28.93], [-4.69, 8.17, 28.62]], "largest_force_eV_per_A": 0.049}, "notes_on_the_results": {"warnings": ["Al₂Ge₂O₇'s bare levels, and so the dipole, are those of its partly filled plane, and may be far from a real surface's. So may the line-up, where the crystals hardly bond.", "The joined cell has rearranged, moving an atom of S in CdS by 1.2 Å, and another search could end elsewhere."]}, "run_times": ["structure search with the learned potential PET-MAD and D3 (264 atoms): 844 s on 16 vCPUs (AMD EPYC).", "r²SCAN+rVV10 potentials and edges of a bulk crystal in our DFT code, 2 runs (2 to 22 atoms): 6 to 13 s each on 16 vCPUs (AMD EPYC, Intel Xeon).", "HSE06 band edges of a bulk crystal in our DFT code (22 atoms): 12 s on 60 vCPUs (AMD EPYC).", "HSE06 band edges of a bulk crystal in our DFT code (2 atoms): 7 s on 16 vCPUs (Intel Xeon).", "r²SCAN+rVV10 relaxation of a slab in our DFT code, 3 runs (88 to 264 atoms): 88 to 553 s each on 16 vCPUs (AMD EPYC, Intel Xeon).", "r²SCAN+rVV10 single point of a slab in our DFT code, 3 runs (88 to 264 atoms): 31 to 220 s each on 16 vCPUs (AMD EPYC, Intel Xeon)."]}